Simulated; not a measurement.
{"series": "On bare rutile SnO₂(110), M(CH₃)₃ converts the oxide: one Sn atom leaves with CH₃ ligands, and the rest of the reagent stays", "what_changes": "the central atom M", "about": "These values are gathered from the members' own records, and the series may have further members that aren't given here. A pair of members is compared in the methods that have both. The methods disagree on it if two put it in opposite orders, each by more than any stated margin, and it's otherwise too close to tell if one is within that margin. Signs are counted likewise. A percentage is null where the mean size is within the margin. Agreement between methods doesn't show that they're right.", "quantities": [{"quantity": "the energy of the conversion, in eV", "methods_and_checks": ["A model of a step in thermal atomic layer etching. Materials and reagents are varied systematically, so this pair needn't be a known or workable etch. Each value is the energy of its equation's right side less the left, so a large positive one is a very unfavourable step. What isn't in square brackets is a gas. Each gas is the one written molecule, though some would condense or form dimers, as those of Al and Ga do strongly. A conversion counts from the free reagent and the bare surface, so it includes the binding of all that stays. The merely adsorbed reagent may lie far lower, so a negative value doesn't show that the oxide is etched. Plane-wave PAW DFT, with no zero-point terms. Learned potentials proposed the structures, r²SCAN+rVV10 converged them, and any other method is a single point on those. RPBE has no dispersion term, so can put a state that dispersion binds, as it does a large adsorbed molecule, far too high. This sort of step hasn't been checked against measurements on surfaces. With two or more ligands on the atom, one search alone can miss a far lower form. "], "members": [{"member": "Al", "note": "[surface] + 2 Al(CH₃)₃ → [converted surface, 2 CH₃] + Sn(CH₃)₄. By a learned potential, the surface with 2 Al in place of its Sn atom, and 2 CH₃ adsorbed is metastable by about 2.6 eV. Its own record lists a doubt.", "r²SCAN+rVV10": -7.77, "HSE06-D3(BJ)": -8.02, "rev-vdW-DF2": -7.43, "RPBE": -6.31, "ωB97M-V": -8.05}, {"member": "B", "note": "[surface] + 2 B(CH₃)₃ → [converted surface, 2 CH₃] + Sn(CH₃)₄. By a learned potential, the surface with 2 B in place of its Sn atom, and 2 CH₃ adsorbed is metastable by about 0.9 eV. Its own record lists a doubt.", "r²SCAN+rVV10": -3.25, "HSE06-D3(BJ)": -3.51, "rev-vdW-DF2": -3.42, "RPBE": -2.4, "ωB97M-V": -3.76}, {"member": "Ga", "note": "[surface] + 2 Ga(CH₃)₃ → [converted surface, 2 CH₃] + Sn(CH₃)₄. By a learned potential, the surface with 2 Ga in place of its Sn atom, and 2 CH₃ adsorbed is metastable by about 1.8 eV. Its own record lists a doubt.", "r²SCAN+rVV10": -4.0, "HSE06-D3(BJ)": -4.16, "rev-vdW-DF2": -3.63, "RPBE": -2.47, "ωB97M-V": -4.16}, {"member": "In", "note": "[surface] + 2 In(CH₃)₃ → [converted surface, 2 CH₃] + Sn(CH₃)₄. By a learned potential, the surface with 2 In in place of its Sn atom, and 2 CH₃ adsorbed is metastable by about 1.4 eV. Its own record lists a doubt.", "r²SCAN+rVV10": -4.4, "HSE06-D3(BJ)": -4.39, "rev-vdW-DF2": -3.85, "RPBE": -2.72, "ωB97M-V": -4.47}], "agreement": {"margin": 0.03, "all methods but RPBE": {"on_each_member's_sign": {"agree": 4, "disagree": 0}, "on_each_pair's_order": {"agree": 6, "disagree": 0}}, "all methods": {"on_each_member's_sign": {"agree": 4, "disagree": 0}, "on_each_pair's_order": {"agree": 6, "disagree": 0}}, "HSE06-D3(BJ) against r²SCAN+rVV10": {"on_each_member's_sign": {"agree": 4, "disagree": 0}, "on_each_pair's_order": {"agree": 6, "disagree": 0}, "mean_difference": -0.165, "mean_absolute_difference_as_percent_of_the_mean_size": 3.5, "mean_absolute_difference_in_changes_between_members_as_percent_of_their_mean_size": 6.4}, "rev-vdW-DF2 against r²SCAN+rVV10": {"on_each_member's_sign": {"agree": 4, "disagree": 0}, "on_each_pair's_order": {"agree": 6, "disagree": 0}, "mean_difference": 0.273, "mean_absolute_difference_as_percent_of_the_mean_size": 7.4, "mean_absolute_difference_in_changes_between_members_as_percent_of_their_mean_size": 15.7}, "ωB97M-V against r²SCAN+rVV10": {"on_each_member's_sign": {"agree": 4, "disagree": 0}, "on_each_pair's_order": {"agree": 6, "disagree": 0}, "mean_difference": -0.255, "mean_absolute_difference_as_percent_of_the_mean_size": 5.3, "mean_absolute_difference_in_changes_between_members_as_percent_of_their_mean_size": 10.3}, "RPBE against r²SCAN+rVV10": {"on_each_member's_sign": {"agree": 4, "disagree": 0}, "on_each_pair's_order": {"agree": 6, "disagree": 0}, "mean_difference": 1.38, "mean_absolute_difference_as_percent_of_the_mean_size": 28.4, "mean_absolute_difference_in_changes_between_members_as_percent_of_their_mean_size": 18.3}}}]}